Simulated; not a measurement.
{"reaction": "SiH2Cl2 + SiH4 → SiH3SiH2Cl + HCl", "what": "Silylation in the gas: the SiH3 of SiH4 takes the place of Cl on Si, and that leaves with its H.", "about": "One reaction of two uncharged molecules in the gas. The first is a precursor for atomic layer or chemical vapour deposition, a fragment of one or the product of its earlier exchanges, and the other a co-reactant, etchant, by-product or radical that it may meet. Such reactions run where doses overlap, and are only analogues of those on a surface. The reaction was listed by rule, so the same pair may react faster in another way, and its molecules may never have been made. Each is taken as a monomer, though some, such as BH3 and many of Al's, dimerise. Formulas show which atoms are joined, and no multiple bonds.", "method": {"program": "PySCF 2.15.1, in Gaussian basis sets with density fitting. Elements beyond Kr have scalar-relativistic core potentials, and lighter ones no relativity.", "search": "The learned potential OrbMol-v2 searched each molecule's shapes, conformers and spins. It sought the path from random guesses with the bonds half made, and by drawing the free molecules together, and followed each saddle down on both sides. Isomers of one complex are taken to interconvert freely.", "structures": "The lowest few forms of each molecule and the lowest path's saddles were relaxed in ωB97X-D3(BJ), in def2-TZVP with def2-SVP on C and H. So were that path's intermediates, and the reactants' complex and the deepest one where the potential binds them by over 34 kJ/mol, in one whole spin. That functional also gave the harmonic vibrations (by finite differences), the dipoles, the Mayer bond orders and the Hirshfeld charges, whose free atoms are spherical, spin-restricted Hartree–Fock ones.", "energies": "Single points on those structures in def2-TZVPD, with no counterpoise correction. ωB97M-V is the main method, and each molecule has the spin that is lowest in it. Open shells are unrestricted, and so is a singlet saddle, pair's complex or molecule with a partly filled d shell, where ωB97X-D3(BJ) finds that lower. Those states were tested for stability only in that functional, from which the others start. The d⁰ molecules of Cr, Ru and Os were tested too, unless a doubt says otherwise, but are taken as open shells only where all four functionals prefer that by 8 kJ/mol or more, since exact exchange favours it. Other singlet molecules are restricted and untested. r²SCAN has no exact exchange, and usually puts barriers too low. Spin–orbit coupling is left out, but for the levels of free O, OH and halogen atoms, which are from separate first-order PBE0 runs in our DFT code.", "CCSD(T)": "On restricted Hartree–Fock orbitals with a frozen core, in def2-TZVPP, plus MP2's change on going to def2-QZVPP. It isn't extrapolated to a complete basis. Transition metals' outer s and p shells, and the d shells of Ga to Br and In to I, are correlated in these valence bases with no counterpoise correction, which overbinds their saddles and complexes (by up to 26 kJ/mol, or 39%, in a few tests in MP2).", "thermal_terms": "Ideal gases at 1 bar, of rigid rotors with unscaled harmonic vibrations, each in one conformer. The entropy of modes under about 100 cm⁻¹ is damped by Grimme's formula. All the methods share these terms.", "rates": "Transition-state theory from the free reactants over each saddle, with Eckart's tunnelling. That is in series with their meeting, as hard spheres 5 Å across, and with the products' parting, by detailed balance with such a meeting (or for a single product, with its falling apart at kT/h). They're forward rates, in the limit of high pressure, with any complex in a steady state. An error of 10 kJ/mol changes one eightfold at 300 °C. The shared entropies' error can be tenfold too, and isn't in the spread."}, "known_errors": ["Against measurements on small molecules, ωB97M-V missed three of our five marks. Its reaction enthalpies are off by 7 kJ/mol on average (8%) in 27 cases with no transition metal, which passed, and by 20 (24%) in 14 with one, which missed. Its 16 rates of abstraction are off threefold on average, which passed. Its 12 other rates are off twentyfold, and their changes between like cases by 106%, which missed. The worst are its only two of transition metals: Ti(NMe2)4 with NH3 is ten million times too slow, for no known reason, and Fe(CO)4 with H2, which changes spin, 20,000 times too fast. Its 20 activation energies are off by 7 kJ/mol (42%), which missed. In that order CCSD(T), which lacks that Ti case, is off by 6%, 16%, elevenfold, eightfold and 21%. Four more cases have no calculated rate. Nearly all the rates are of silanes and germanes, and none is of Mo, W, Ru, Rh or Ir, nor of an exchange between centres, a silylation, an addition to an oxo or a transfer of O.", "In 47 random cases with a rate, most of them small, a separate search from other random starts gave one over ten times higher in 1 (2%), by 300,000 times, and over ten times lower in 2.", "DFT refines only the potential's lowest saddle for a stage, unless that fails. "], "molecules": {"SiH2Cl2": {"spin": "singlet", "reacting_bonds": ["Si–Cl 2.04 Å, order 1.18"], "charges_e": ["Si +0.35"], "dipole_D": 1.23, "symmetry_number": 2}, "SiH4": {"spin": "singlet", "reacting_bonds": ["H–Si 1.48 Å, order 0.96"], "dipole_D": 0.0, "symmetry_number": 12}, "SiH3SiH2Cl": {"spin": "singlet", "reacting_bonds": ["Si–Si 2.33 Å, order 0.94"], "charges_e": ["Si +0.25"], "dipole_D": 1.44, "symmetry_number": 1}, "HCl": {"spin": "singlet", "reacting_bonds": ["H–Cl 1.28 Å, order 0.99"], "dipole_D": 1.26, "symmetry_number": 1}}, "reaction_enthalpy_at_298_K_kJ_mol": {"ωB97M-V": 101.5, "PW6B95-D3(BJ)": 95.4, "PBE0-D3(BJ)": 86.7, "r²SCAN-D4": 95.7, "CCSD(T)": 96.6, "range": "14.8 kJ/mol, 16% of their mean size", "signs": "agree"}, "of_which_zero_point_kJ_mol": -4.1, "reaction_entropy_at_298_K_J_mol_K": 16.2, "ωB97M-V_reaction_free_energy_at_1_bar_kJ_mol": {"100 °C": 95.6, "200 °C": 93.9, "300 °C": 92.1, "400 °C": 90.1}, "paths": [{"whole_spin": "singlet", "tries": 192, "path": "The lowest found. A lower one may exist.", "stages": [{"saddle_between": "the reactants' complex and the products' complex, by descents in DFT", "imaginary_mode_cm-1": "931i", "enthalpy_over_the_free_reactants_at_298_K_kJ_mol": {"ωB97M-V": 237.1, "PW6B95-D3(BJ)": 220.4, "PBE0-D3(BJ)": 205.1, "r²SCAN-D4": 208.1, "CCSD(T)": 242.7, "range": "37.6 kJ/mol, 17% of their mean size", "signs": "agree"}, "of_which_zero_point_kJ_mol": -0.6, "entropy_at_298_K_J_mol_K": -133.1, "parting": ["Si–Cl 2.54 Å, order 0.51", "H–Si 1.75 Å, order 0.34"], "forming": ["Si–Si 2.57 Å, order 0.53", "H–Cl 1.71 Å, order 0.29"], "other_bonds_between_the_two": ["Si–H 1.68 Å, order 0.29"], "charge_on_the_first_reactants_atoms_e": -0.18, "structure_Å": "Cl 0.00 0.00 0.00; Si 1.64 0.78 1.06; H 1.24 0.53 2.45; H 2.77 0.15 0.37; Cl 3.42 2.27 2.09; Si 0.78 2.97 0.02; H 1.42 4.29 0.25; H -0.58 2.94 0.59; H 0.88 2.57 -1.40; H 2.06 2.41 1.07"}]}], "rates": {"°C": [100, 200, 300, 400], "log10_rate_constant_cm3_per_molecule_and_s": {"ωB97M-V": [-46.3, -39.2, -34.4, -31.1], "PW6B95-D3(BJ)": [-43.9, -37.3, -32.9, -29.8], "PBE0-D3(BJ)": [-41.8, -35.6, -31.5, -28.6], "r²SCAN-D4": [-42.2, -36.0, -31.8, -28.8], "CCSD(T)": [-47.1, -39.8, -35.0, -31.5], "range": [5.3, 4.2, 3.5, 2.9]}, "ωB97M-V_log10_chance_per_collision": [-36.9, -29.9, -25.2, -21.9], "ωB97M-V_limited_at_300_°C_by": "a saddle", "ωB97M-V_tunnelling_factor_at_the_highest_saddle": [1.8, 1.4, 1.3, 1.2]}, "run_times": ["search over shapes, conformers and spins, with the learned potential OrbMol-v2, 4 runs (2 to 8 atoms): 10 to 13 s each on 4 vCPUs (AMD EPYC, Intel Xeon).", "ωB97X-D3(BJ) relaxations and vibrations, and single points in four functionals, in PySCF, 4 runs (2 to 8 atoms): 8 to 114 s each on 4 vCPUs (AMD EPYC, Intel Xeon).", "search for a reaction's path, with the learned potential OrbMol-v2, 2 runs (10 atoms): 263 to 313 s each on 16 vCPUs (AMD EPYC, Intel Xeon).", "ωB97X-D3(BJ) saddle search and vibrations, and single points in four functionals, in PySCF (10 atoms): 506 s on 8 vCPUs (AMD EPYC).", "CCSD(T) in a triple-zeta basis, and MP2 in that and a quadruple-zeta one, in PySCF (10 atoms): 232 s on 8 vCPUs (AMD EPYC).", "CCSD(T) in a triple-zeta basis, and MP2 in that and a quadruple-zeta one, in PySCF, 4 runs (2 to 8 atoms): 4 to 179 s each on 4 vCPUs (AMD EPYC)."]}